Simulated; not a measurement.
{"formula": "Ti3Pd12Ag", "space_group": "P4/mmm", "property": "orbital make-up of the electronic states", "method": {"name": "r²SCAN, with Löwdin's projections of the states", "program": "our DFT code", "known_error": "In our tests on 61 crystals, our DFT code and VASP agreed within 0.05 eV on a centre and 1 point on a share nine times in ten, but another choice of orbitals often changes a share by 10 to 60% of itself, and typically moves a centre by 0.1 eV, or by 0.3 for an early metal's d and 0.7 for a metal's p."}, "notes": ["Our DFT code projects the states on free atoms' orbitals, made orthogonal by Löwdin's method, and our own script averages over energy, so counts and shares are approximate.", "A shell's centre is the mean energy of the middle 80% of its filled states, over all its element's atoms, and its marks are the means around their 10% and 90% points. Its count includes its share of the bonds, so a formally empty shell has one too.", "Energies are from the Fermi level, and states are counted down to −12 eV, or −17 for Ti 3d. A shell may have gaps between its marks, so its centre is a mean and needn't be a level. Weight in a distant band can pull a mark far out, and the centre too.", "Densities of states are of both spins, and are converged to about 5%, except beside narrow peaks and in dips. Those at the Fermi level are averaged over about 0.1 eV, so beside a steep edge they take in its tail.", "The rest of the states lies in shells that aren't named, such as most elements' outer s, or in no orbital, as between the atoms. Most metals' empty p shells aren't projected on, so their neighbours' counts and shares take in part of that weight."], "structure": {"cell": {"a": 3.904, "c": 15.703}, "sites": [["Ti", "1a", 0, 0, 0], ["Ti", "2g", 0, 0, 0.2526], ["Pd", "1c", 0.5, 0.5, 0], ["Pd", "1d", 0.5, 0.5, 0.5], ["Pd", "2h", 0.5, 0.5, 0.245], ["Pd", "4i", 0, 0.5, 0.1223], ["Pd", "4i", 0, 0.5, 0.3671], ["Ag", "1b", 0, 0, 0.5]], "relaxed_in": "r²SCAN", "starting_structure": "a guess, made by putting other elements into a known structure and scaling its cell"}, "values": {"filled_shells": {"Ti 3d": {"electrons_per_atom": 2.6, "centre_eV": -2.56, "lower_mark_eV": -4.9, "upper_mark_eV": -0.4}, "Pd 4d": {"electrons_per_atom": 9.3, "centre_eV": -2.94, "lower_mark_eV": -4.9, "upper_mark_eV": -0.9}, "Ag 4d": {"electrons_per_atom": 9.8, "centre_eV": -4.21, "lower_mark_eV": -5.2, "upper_mark_eV": -2.0}}, "states_at_the_fermi_level_per_eV_per_atom": 0.42, "mean_states_per_eV_per_atom_in_ranges_from_the_fermi_level": {"−1.5 to 0 eV": 1.08, "−0.3 to 0 eV": 0.75, "0 to 0.3 eV": 0.27, "0 to 1.5 eV": 0.87}, "shares_at_the_fermi_level_percent": {"Pd 4d": 62, "Ti 3d": 18, "Ag 4d": 2, "the rest": 19}, "states_at_the_fermi_level_per_eV_per_atom_of_its_element": {"Ti 3d": 0.41, "Pd 4d": 0.35, "Ag 4d": 0.11}}, "ground_state": {"method": "r²SCAN", "program": "our DFT code", "energy_above_hull_meV_per_atom": 0, "magnetic_order": "none"}, "notes_on_the_results": {"notes": ["Within 1.5 eV of the Fermi level the density of states, per eV and atom and averaged over about 0.1 eV, is highest (1.86) at +1.05 eV. Within 1.5 eV of the Fermi level it is lowest (0.19) at +0.60 eV."]}, "run_times": {"this_property": ["Our DFT code, r²SCAN single point with density of states (16 atoms, 243 k-points, 1,445-point k-mesh for the density of states): 63 s on 16 vCPUs (Intel Xeon)."]}}